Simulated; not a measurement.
{"title": "Ordered monolayers of R–C≡CH (R = phenyl) on bare Rh(111)", "method": "Plane-wave PAW DFT in VASP 6.6.1, at 0 K with no vibrations. rev-vdW-DF2 relaxed the structures, and r²SCAN+rVV10, optB88-vdW and BEEF-vdW are single points on those. The three vdW-DFs use VASP's recommended PAW datasets at 500 eV, and r²SCAN+rVV10 harder ones at 600 eV. The single points have real-space projectors, a dipole correction and on a metal a finer mesh of k-points than the relaxations. Smearing is Gaussian, of 0.15 eV on a metal and otherwise 0.03, and energies are extrapolated to none. At each density, rigid molecules with extended chains were packed from random starts, the learned potential PET-MAD-S with D3 relaxed and varied the best of those, and DFT relaxed the lowest few. The free molecule is the lowest of up to four conformers, with its chain extended. Further searches started with a ring lying flat on the face, and at each density also with an upright molecule beside it. That one had to stay bound to the face.", "known_errors": "This kind of calculation missed our marks against measured monolayers, each of which was compared at its measured density, or else at the one with the lowest energy per molecule. For 33 layers the change of work function was off by 0.5 to 0.6 eV (69 to 87%, by the functional), mostly too negative, which is about as poor as guessing one value. Only 8 of those were measured from a clean face, and there rev-vdW-DF2 was off by 0.4 eV (56%). The tilts of 22 were off by 23° (109%), mostly too large. The thicknesses of 13 were off by 18%, and the densities of 18 by 19%, both mostly too small. The energies are unchecked. A second, harder search of 55 random layers found a packing over 0.1 eV lower for 3 of them, by up to 0.3 eV (16%). It moved their changes of work function, which depend strongly on the packing, by about 0.14 eV (12%) on average, and by up to 1.6 eV. Finer k-points moved 16 layers' energies by at most 0.02 eV (0.3% on average). The layer is a perfect crystal with at most three molecules in its cell, on a flat face. So small a cell can space the heads unevenly, which overstates a layer's crowding. A real layer has disordered chains, domains and pinholes, and may rebuild the face, as thiolates do on Cu, Ag and Au by binding adatoms. The search started from the stated form of the head, with acidic protons free to move, so another form may be lower. No barrier to forming the layer, or to its falling apart, was calculated. The energies leave out the entropy that a gas loses on binding, and any solvent, so they don't by themselves say which density forms. ", "face": {"name": "bare Rh(111)", "made": "The slab was cut from the bulk crystal, with 4 atomic layers. The lowest 2 are held at the bulk's places. It keeps the lattice constants of r²SCAN+rVV10, and was relaxed again in each layer's own cell.", "caveat": "In r²SCAN+rVV10 this slab is slightly lower with weak magnetic moments, which are probably an artefact of the functional."}, "molecule": {"formula": "C₈H₆", "smiles": "C#Cc1ccccc1", "R": "phenyl"}, "equation": "R–C≡CH → RCC* + ½ H₂", "notation": "* marks what is on the face, and a negative energy is downhill from the clean face and the gas. A tilt is from the face's normal, and the thickness runs from the clean face's highest atom to each molecule's highest, both other than H, and is averaged over the cell's molecules. The change of work function is that of the vacuum level over the face, against that under the slab.", "layers": [{"molecules_per_nm²": 4.6, "area_per_molecule_Å²": 21.7, "molecules_in_the_cell": 2, "k_points": "5×9", "energy_of_the_equation_per_molecule_eV": {"rev-vdW-DF2": -2.24, "r²SCAN+rVV10": -2.51, "optB88-vdW": -2.19, "BEEF-vdW": -1.48}, "energy_per_area_in_rev-vdW-DF2_eV_per_nm²": -10.3, "change_of_work_function_eV": {"rev-vdW-DF2": -1.61, "r²SCAN+rVV10": -1.53, "optB88-vdW": -1.58, "BEEF-vdW": -1.43}, "work_function_of_the_clean_slab_eV": {"rev-vdW-DF2": 5.46, "r²SCAN+rVV10": 5.25, "optB88-vdW": 5.47, "BEEF-vdW": 5.36}, "tilt_of_each_tail_degrees": [17, 18], "thickness_Å": 5.8, "each_molecule's_bonds_to_the_face_Å": ["C–Rh 1.95, C–Rh 1.99, C–Rh 2.03, C–Rh 2.14, C–Rh 2.17, C–Rh 2.64", "C–Rh 1.95, C–Rh 1.99, C–Rh 2.03, C–Rh 2.14, C–Rh 2.17, C–Rh 2.65"], "packings_relaxed_with_the_potential": 58, "DFT's_other_packings_above_it_eV_per_molecule": [0.01, 0.02]}, {"molecules_per_nm²": 4.02, "area_per_molecule_Å²": 24.9, "molecules_in_the_cell": 2, "k_points": "5×8", "energy_of_the_equation_per_molecule_eV": {"rev-vdW-DF2": -2.41, "r²SCAN+rVV10": -2.66, "optB88-vdW": -2.38, "BEEF-vdW": -1.81}, "energy_per_area_in_rev-vdW-DF2_eV_per_nm²": -9.7, "change_of_work_function_eV": {"rev-vdW-DF2": -1.47, "r²SCAN+rVV10": -1.41, "optB88-vdW": -1.43, "BEEF-vdW": -1.29}, "work_function_of_the_clean_slab_eV": {"rev-vdW-DF2": 5.45, "r²SCAN+rVV10": 5.25, "optB88-vdW": 5.45, "BEEF-vdW": 5.36}, "tilt_of_each_tail_degrees": [21, 21], "thickness_Å": 5.8, "each_molecule's_bonds_to_the_face_Å": ["C–Rh 1.96, C–Rh 2.02, C–Rh 2.05, C–Rh 2.11, C–Rh 2.17", "C–Rh 1.96, C–Rh 2.02, C–Rh 2.05, C–Rh 2.11, C–Rh 2.17"], "packings_relaxed_with_the_potential": 74, "DFT's_other_packings_above_it_eV_per_molecule": [0.12, 0.13]}, {"molecules_per_nm²": 3.22, "area_per_molecule_Å²": 31.1, "molecules_in_the_cell": 2, "k_points": "5×6", "energy_of_the_equation_per_molecule_eV": {"rev-vdW-DF2": -2.5, "r²SCAN+rVV10": -2.86, "optB88-vdW": -2.26, "BEEF-vdW": -1.41}, "energy_per_area_in_rev-vdW-DF2_eV_per_nm²": -8.0, "change_of_work_function_eV": {"rev-vdW-DF2": -1.69, "r²SCAN+rVV10": -1.63, "optB88-vdW": -1.65, "BEEF-vdW": -1.5}, "work_function_of_the_clean_slab_eV": {"rev-vdW-DF2": 5.46, "r²SCAN+rVV10": 5.25, "optB88-vdW": 5.47, "BEEF-vdW": 5.37}, "tilt_of_each_tail_degrees": [86, 16], "thickness_Å": 4.1, "each_molecule's_bonds_to_the_face_Å": ["C–Rh 1.93, C–Rh 2.05, C–Rh 2.13, C–Rh 2.14, C–Rh 2.17, C–Rh 2.18, C–Rh 2.20, C–Rh 2.20, C–Rh 2.20, C–Rh 2.21, C–Rh 2.33, C–Rh 2.47", "C–Rh 1.94, C–Rh 1.98, C–Rh 1.99, C–Rh 2.13, C–Rh 2.23, C–Rh 2.59"], "packings_relaxed_with_the_potential": 52, "DFT's_other_packings_above_it_eV_per_molecule": [0.14, 0.19], "doubts": ["Some of these results are doubtful; see the notes after them."], "notes_on_the_results": {"doubts": ["A ring has leant over, and binds the metal through its own carbons, so its values are unlike an upright layer's, which in BEEF-vdW is often the lower."]}}], "between_the_densities": {"molecules_per_nm²_with_the_lowest_energy_per_molecule": {"rev-vdW-DF2": 3.22, "r²SCAN+rVV10": 3.22, "optB88-vdW": 4.02, "BEEF-vdW": 4.02}, "one_density_is_within_0.05_eV_of_the_lowest_in_every_method": false, "energy_of_each_added_molecule_eV": {"from 3.22 to 4.02 per nm²": {"rev-vdW-DF2": -2.1, "r²SCAN+rVV10": -1.8, "optB88-vdW": -2.9, "BEEF-vdW": -3.4}, "from 4.02 to 4.60 per nm²": {"rev-vdW-DF2": -1.0, "r²SCAN+rVV10": -1.5, "optB88-vdW": -0.9, "BEEF-vdW": 0.8}}, "note": "An added molecule's energy is a small difference between two layers, which magnifies their errors several times."}, "structure_of_one_layer": {"molecules_per_nm²": 4.6, "cell_Å": [[-6.696, -6.959, 0.0], [4.018, -2.32, 0.0], [0.0, 0.0, 30.0]], "atoms_Å": ["Rh 2.68 -3.09 1.00 held", "Rh 0.00 -1.55 3.19 held", "Rh 1.33 -2.34 5.39", "Rh 2.65 -3.01 7.78", "Rh 0.00 -3.09 1.00 held", "Rh 1.34 -3.87 3.19 held", "Rh -1.33 -2.31 5.39", "Rh -0.09 -3.11 7.78", "Rh -2.68 -7.73 1.00 held", "Rh -5.36 -6.19 3.19 held", "Rh -4.03 -6.94 5.36", "Rh -2.61 -7.77 7.52", "Rh 1.34 -0.77 1.00 held", "Rh 2.68 -1.55 3.19 held", "Rh -0.01 0.02 5.34", "Rh 1.19 -0.83 7.53", "Rh -1.34 -5.41 1.00 held", "Rh 0.00 -6.19 3.19 held", "Rh -2.70 -4.64 5.36", "Rh -1.27 -5.45 7.52", "Rh -4.02 -5.41 1.00 held", "Rh -2.68 -6.19 3.19 held", "Rh -1.34 -6.96 5.37", "Rh -3.94 -5.45 7.97", "Rh -2.68 -3.09 1.00 held", "Rh -1.34 -3.87 3.19 held", "Rh -0.02 -4.64 5.34", "Rh -2.70 -2.93 7.53", "C -4.11 -7.26 8.79", "C -3.65 -8.49 9.28", "C -3.24 -8.79 10.65", "C -3.41 -7.79 11.63", "C -3.07 -8.03 12.96", "C -2.56 -9.28 13.33", "C -2.39 -10.28 12.37", "C -2.73 -10.04 11.04", "H -3.84 -6.83 11.33", "H -3.23 -7.26 13.71", "H -2.30 -9.47 14.38", "H -2.00 -11.25 12.66", "H -2.61 -10.83 10.29", "C -2.46 -4.40 8.79", "C -1.16 -4.20 9.28", "C -0.70 -4.42 10.65", "C -1.65 -4.81 11.62", "C -1.27 -5.01 12.94", "C 0.06 -4.83 13.32", "C 1.01 -4.44 12.37", "C 0.63 -4.24 11.05", "H -2.69 -4.93 11.31", "H -2.02 -5.30 13.68", "H 0.36 -4.99 14.36", "H 2.05 -4.30 12.67", "H 1.37 -3.93 10.30"]}, "run_times": ["rev-vdW-DF2 relaxation of a molecule in VASP, with the learned potential PET-MAD-S choosing the steps (14 atoms): 182 s on 32 vCPUs (AMD EPYC).", "single points of a molecule in VASP, in rev-vdW-DF2, optB88-vdW, BEEF-vdW (14 atoms): 249 s on 32 vCPUs (AMD EPYC).", "single points of a molecule in VASP, in r²SCAN+rVV10 (14 atoms): 200 s on 32 vCPUs (AMD EPYC).", "rev-vdW-DF2 relaxation of a molecule in VASP, with the learned potential PET-MAD-S choosing the steps (2 atoms): 160 s on 8 vCPUs (AMD EPYC).", "single points of a molecule in VASP, in rev-vdW-DF2, optB88-vdW, BEEF-vdW (2 atoms): 206 s on 8 vCPUs (AMD EPYC).", "single points of a molecule in VASP, in r²SCAN+rVV10 (2 atoms): 183 s on 8 vCPUs (AMD EPYC).", "search over packings with the learned potential PET-MAD-S and D3, 5 runs (54 to 66 atoms): 220 to 439 s each on 32 vCPUs (AMD EPYC, Intel Xeon).", "rev-vdW-DF2 relaxation in VASP, with the learned potential PET-MAD-S choosing the steps, 7 runs (54 to 66 atoms): 1,254 to 2,561 s each on 32 vCPUs (AMD EPYC).", "rev-vdW-DF2 relaxation in VASP, with the learned potential PET-MAD-S choosing the steps, 12 runs (20 to 40 atoms): 922 to 6,000 s each on 16 vCPUs (AMD EPYC, Intel Xeon).", "single points in VASP, in rev-vdW-DF2, optB88-vdW, BEEF-vdW, 5 runs (54 to 66 atoms): 3,766 to 5,203 s each on 32 vCPUs (AMD EPYC).", "single points in VASP, in r²SCAN+rVV10, 6 runs (28 to 66 atoms): 4,621 to 8,834 s each on 32 vCPUs (AMD EPYC, Intel Xeon).", "single points in VASP, in rev-vdW-DF2, with spin, 3 runs (54 to 66 atoms): 1,295 to 2,053 s each on 32 vCPUs (AMD EPYC, Intel Xeon).", "single points in VASP, in rev-vdW-DF2, optB88-vdW, BEEF-vdW, 7 runs (20 to 40 atoms): 2,448 to 5,679 s each on 16 vCPUs (AMD EPYC, Intel Xeon).", "search over packings with the learned potential PET-MAD-S and D3, 2 runs (33 atoms): 147 to 215 s each on 16 vCPUs (AMD EPYC)."]}